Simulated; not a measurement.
{"series": "Wet etching by HF₂⁻, with 3 further water molecules: Si–GeH₃, with H or F on the centre", "what_changes": "the number of F groups on the centre", "about": "These values are gathered from the members' own records, and the series may have further members that aren't given here. A pair of members is compared in the methods that have both. The methods disagree on it if two put it in opposite orders, each by more than any stated margin, and it's otherwise too close to tell if one is within that margin. Signs are counted likewise. A percentage is null where the mean size is within the margin. Agreement between methods doesn't show that they're right.", "quantities": [{"quantity": "the free-energy barrier at 25 °C, in kJ/mol, as the largest rise from the separate reactants, their complex or an intermediate", "methods_and_checks": ["Each cluster is a free molecule, whose name gives the bond that breaks after a dash, or as atoms 1 and 2 of its SMILES, and one step's rate isn't a film's etch rate. The functionals' values are def2-TZVPD single points by PySCF 2.15.1, in SMD water unless another continuum is named, on B3LYP-D4's structures, which a learned potential proposed, and with B3LYP-D4's vibrations. Any CCSD(T) is Psi4 1.11's DLPNO, with MP2's correction to the basis limit and ωB97M-V's solvation. The separate reactants are the cluster alone, and the etchant with its waters, each at 1 mol/L but for water, which is pure. Every method's barrier is along the path whose top is the lowest found by ωB97M-V, though it may start from a minimum beside that path, and every method's highest free energy is on that same path, which needn't be the lowest by the other methods. These calculations missed their check against measurements. ωB97M-V's barriers are 13 kJ/mol (17%) off on average for molecules in water, and order 49 of 53 clearly different pairs rightly, but its differences are about as far off as the measured ones are large. Against films' etch rates it's 27 kJ/mol (30%) off for Si, Ge and their compounds, and 44 (54%) too low for metals' oxides. It orders only 24 of 35 clear pairs of films rightly, and wrongly makes nitride faster than silica in dilute HF, and Ge slower than Si in H₂O₂."], "members": [{"member": "SiH₃–GeH₃", "note": "Associative.", "ωB97M-V": 89.3, "PBE0-D3(BJ)": 91.0, "r²SCAN-D4": 79.7, "LC-ωPBE-D3(BJ)": 103.7, "CCSD(T)": 98.9, "ωB97M-V in C-PCM": 87.0}, {"member": "SiH₂F–GeH₃", "note": "Associative.", "ωB97M-V": 54.9, "PBE0-D3(BJ)": 58.1, "r²SCAN-D4": 51.7, "LC-ωPBE-D3(BJ)": 77.8, "CCSD(T)": 60.8, "ωB97M-V in C-PCM": 47.5}, {"member": "SiHF₂–GeH₃", "note": "Associative.", "ωB97M-V": 38.4, "PBE0-D3(BJ)": 47.2, "r²SCAN-D4": 32.0, "LC-ωPBE-D3(BJ)": 70.2, "ωB97M-V in C-PCM": 44.0}, {"member": "SiF₃–GeH₃", "note": "Associative. Its record lists a doubt.", "ωB97M-V": 37.2, "PBE0-D3(BJ)": 44.7, "r²SCAN-D4": 35.8, "LC-ωPBE-D3(BJ)": 62.7, "ωB97M-V in C-PCM": 45.6}], "agreement": {"margin": 4.0, "all methods": {"on_each_member's_sign": {"agree": 4, "disagree": 0}, "on_each_pair's_order": {"agree": 3, "disagree": 0, "too_close_to_tell": 3}}, "PBE0-D3(BJ) against ωB97M-V": {"on_each_member's_sign": {"agree": 4, "disagree": 0}, "on_each_pair's_order": {"agree": 5, "disagree": 0, "too_close_to_tell": 1}, "mean_difference": 5.3, "mean_absolute_difference_as_percent_of_the_mean_size": 9.6, "mean_absolute_difference_in_changes_between_members_as_percent_of_their_mean_size": 14.8}, "r²SCAN-D4 against ωB97M-V": {"on_each_member's_sign": {"agree": 4, "disagree": 0}, "on_each_pair's_order": {"agree": 5, "disagree": 0, "too_close_to_tell": 1}, "mean_difference": -5.15, "mean_absolute_difference_as_percent_of_the_mean_size": 9.4, "mean_absolute_difference_in_changes_between_members_as_percent_of_their_mean_size": 16.1}, "LC-ωPBE-D3(BJ) against ωB97M-V": {"on_each_member's_sign": {"agree": 4, "disagree": 0}, "on_each_pair's_order": {"agree": 5, "disagree": 0, "too_close_to_tell": 1}, "mean_difference": 23.7, "mean_absolute_difference_as_percent_of_the_mean_size": 43.0, "mean_absolute_difference_in_changes_between_members_as_percent_of_their_mean_size": 31.7}, "ωB97M-V in C-PCM against ωB97M-V": {"on_each_member's_sign": {"agree": 4, "disagree": 0}, "on_each_pair's_order": {"agree": 3, "disagree": 0, "too_close_to_tell": 3}, "mean_difference": 1.08, "mean_absolute_difference_as_percent_of_the_mean_size": 10.8, "mean_absolute_difference_in_changes_between_members_as_percent_of_their_mean_size": 32.0}, "CCSD(T) against ωB97M-V": {"on_each_member's_sign": {"agree": 2, "disagree": 0}, "on_each_pair's_order": {"agree": 1, "disagree": 0}, "mean_difference": 7.75, "mean_absolute_difference_as_percent_of_the_mean_size": 10.7, "mean_absolute_difference_in_changes_between_members_as_percent_of_their_mean_size": 10.8}}}, {"quantity": "the path's highest free energy above the separate reactants at 25 °C, in kJ/mol", "methods_and_checks": ["Each cluster is a free molecule, whose name gives the bond that breaks after a dash, or as atoms 1 and 2 of its SMILES, and one step's rate isn't a film's etch rate. The functionals' values are def2-TZVPD single points by PySCF 2.15.1, in SMD water unless another continuum is named, on B3LYP-D4's structures, which a learned potential proposed, and with B3LYP-D4's vibrations. Any CCSD(T) is Psi4 1.11's DLPNO, with MP2's correction to the basis limit and ωB97M-V's solvation. The separate reactants are the cluster alone, and the etchant with its waters, each at 1 mol/L but for water, which is pure. Every method's barrier is along the path whose top is the lowest found by ωB97M-V, though it may start from a minimum beside that path, and every method's highest free energy is on that same path, which needn't be the lowest by the other methods. These calculations missed their check against measurements. ωB97M-V's barriers are 13 kJ/mol (17%) off on average for molecules in water, and order 49 of 53 clearly different pairs rightly, but its differences are about as far off as the measured ones are large. Against films' etch rates it's 27 kJ/mol (30%) off for Si, Ge and their compounds, and 44 (54%) too low for metals' oxides. It orders only 24 of 35 clear pairs of films rightly, and wrongly makes nitride faster than silica in dilute HF, and Ge slower than Si in H₂O₂."], "members": [{"member": "SiH₃–GeH₃", "ωB97M-V": 89.3, "PBE0-D3(BJ)": 91.0, "r²SCAN-D4": 79.7, "LC-ωPBE-D3(BJ)": 103.7, "CCSD(T)": 98.9, "ωB97M-V in C-PCM": 87.0}, {"member": "SiH₂F–GeH₃", "ωB97M-V": 54.9, "PBE0-D3(BJ)": 58.1, "r²SCAN-D4": 51.7, "LC-ωPBE-D3(BJ)": 77.8, "CCSD(T)": 60.8, "ωB97M-V in C-PCM": 47.5}, {"member": "SiHF₂–GeH₃", "ωB97M-V": 38.4, "PBE0-D3(BJ)": 47.2, "r²SCAN-D4": 30.2, "LC-ωPBE-D3(BJ)": 70.2, "ωB97M-V in C-PCM": 44.0}, {"member": "SiF₃–GeH₃", "ωB97M-V": 33.6, "PBE0-D3(BJ)": 42.4, "r²SCAN-D4": 28.1, "LC-ωPBE-D3(BJ)": 62.7, "ωB97M-V in C-PCM": 37.6}], "agreement": {"margin": 4.0, "all methods": {"on_each_member's_sign": {"agree": 4, "disagree": 0}, "on_each_pair's_order": {"agree": 4, "disagree": 0, "too_close_to_tell": 2}}, "PBE0-D3(BJ) against ωB97M-V": {"on_each_member's_sign": {"agree": 4, "disagree": 0}, "on_each_pair's_order": {"agree": 6, "disagree": 0}, "mean_difference": 5.63, "mean_absolute_difference_as_percent_of_the_mean_size": 10.4, "mean_absolute_difference_in_changes_between_members_as_percent_of_their_mean_size": 14.7}, "r²SCAN-D4 against ωB97M-V": {"on_each_member's_sign": {"agree": 4, "disagree": 0}, "on_each_pair's_order": {"agree": 5, "disagree": 0, "too_close_to_tell": 1}, "mean_difference": -6.62, "mean_absolute_difference_as_percent_of_the_mean_size": 12.3, "mean_absolute_difference_in_changes_between_members_as_percent_of_their_mean_size": 11.9}, "LC-ωPBE-D3(BJ) against ωB97M-V": {"on_each_member's_sign": {"agree": 4, "disagree": 0}, "on_each_pair's_order": {"agree": 6, "disagree": 0}, "mean_difference": 24.6, "mean_absolute_difference_as_percent_of_the_mean_size": 45.4, "mean_absolute_difference_in_changes_between_members_as_percent_of_their_mean_size": 31.8}, "ωB97M-V in C-PCM against ωB97M-V": {"on_each_member's_sign": {"agree": 4, "disagree": 0}, "on_each_pair's_order": {"agree": 5, "disagree": 0, "too_close_to_tell": 1}, "mean_difference": -0.025, "mean_absolute_difference_as_percent_of_the_mean_size": 8.9, "mean_absolute_difference_in_changes_between_members_as_percent_of_their_mean_size": 24.7}, "CCSD(T) against ωB97M-V": {"on_each_member's_sign": {"agree": 2, "disagree": 0}, "on_each_pair's_order": {"agree": 1, "disagree": 0}, "mean_difference": 7.75, "mean_absolute_difference_as_percent_of_the_mean_size": 10.7, "mean_absolute_difference_in_changes_between_members_as_percent_of_their_mean_size": 10.8}}}]}